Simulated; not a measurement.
{"formula": "Rh2IrO6", "space_group": "P4_2/mnm", "property": "magnetic ground state among collinear orders", "method": {"name": "r²SCAN", "program": "dft", "known_error": "On oxides and halides that come out as metals without a U in our tests, it told rightly whether a magnet has a net moment or is an antiferromagnet in 25 of 44, and gave moments to 32 of 38 that have no magnetic order. Its competing phases and elements may have used any of our builds. Put on one zero, their energies agreed within 0.13 meV per atom in nine of ten, but about one magnetic run in fifty ended in another state."}, "notes": ["The moments are spins alone, and a site's is that within a sphere whose radius is about 0.4 of its atom's shortest bond.", "A label such as O1 counts that element's sites, in the structure's order.", "The values with spin–orbit coupling rest on a further run, with no atom moved and the spins started along c. All the others leave it out.", "The polarisation is averaged over about 0.1 eV.", "Without a U, r²SCAN can turn an insulating oxide or halide with moments into a metal.", "r²SCAN can give a metal moments that are too large, or that the real one lacks, and can choose the wrong order."], "caution": "Some of these results are doubtful; see the notes after them.", "structure": {"cell": {"a": 4.491, "c": 9.331}, "sites": [["Rh", "4e", 0, 0, 0.3334], ["Ir", "2a", 0, 0, 0], ["O", "4f", 0.3034, 0.3034, 0], ["O", "8j", 0.3087, 0.3087, 0.3343]], "relaxed_in": "r²SCAN", "starting_structure": "a guess, made by putting other elements into another crystal's structure, and relaxing or resizing it with learned potentials"}, "values": {"magnetic_order": "ferromagnetic", "kind_of_order_is_decided_in_this_method": false, "net_moment_μB_per_formula_unit": 0.5, "magnetisation_T": 0.061, "site_moments_μB": {"Ir": 0.18, "O1": 0.04}, "spin_polarisation_at_fermi_level_percent": 38, "with_spin_orbit": {"sizes_of_spin_moments_μB": {"Ir": 0.0}, "net_spin_moment_μB_per_formula_unit": 0.0}, "without_it_on_the_same_k_points": {"sizes_of_spin_moments_μB": {"Ir": 0.18}, "net_spin_moment_μB_per_formula_unit": 0.51}, "list_of_orders": [{"order": "spins opposed in none of the Ir–Ir pairs at 4.49 Å and half at 5.64 Å", "energy_meV_per_magnetic_atom": -0.8}, {"order": "parallel spins", "energy_meV_per_magnetic_atom": 0}, {"order": "spins opposed in half of the Ir–Ir pairs at 4.49 Å and half at 5.64 Å", "energy_meV_per_magnetic_atom": 2.3}, {"order": "no moments", "energy_meV_per_magnetic_atom": 4.0}]}, "ground_state": {"method": "r²SCAN", "program": "dft", "energy_above_hull_meV_per_atom": 0}, "notes_on_the_results": {"notes": ["By their coarse meshes of k-points, the list's energies can be several meV off.", "The magnetic order is undecided, since the lowest states are too close to rank with confidence. One of them has opposed spins and no net moment, and the values are for another.", "No state is clearly lower than this one, of those found from ten collinear starts. The list's distances and energies, per Ir, are from rougher runs with fewer k-points, on the structure relaxed from parallel spins. With the full k-points, and relaxed only where that promised a gain, the best other state lies 0.1 meV per Ir higher. One rougher run, whose opposed spins are slight within the atomic spheres, ended 0.4 meV per Ir below parallel spins, and isn't counted among the other states.", "Its states at the Fermi level have no value with spin–orbit coupling, since the ground state and the further runs with it and without it don't all have the same net moment, which may or may not be the coupling's doing.", "The moments vanish in a run with spin–orbit coupling, so the magnetic order that is given may exist only without it."]}}